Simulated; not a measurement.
{"formula": "PtP2S6", "space_group": "R3", "property": "Bader charges", "method": {"name": "r²SCAN+rVV10, with Bader's analysis of the density", "program": "our DFT code", "known_error": "In our tests on over 100 crystals, our DFT code's and VASP's mean charges of an element differed by 0.01 e in the median, and by about 0.3 e at most, in perchlorates, where our DFT code's match a calculation with all the electrons."}, "notes": ["A Bader charge is not an oxidation state: in a salt it's usually smaller, and in an alloy it also counts how the atoms share the space.", "Our own script averages the atoms' charges, and gives any maximum of the density on a bond between two like atoms of a non-metal or metalloid to those atoms.", "The values leave out spin–orbit coupling.", "The remaining notes are on the crystal's structure and ground state.", "The gap in r²SCAN+rVV10 is typically 20 to 30% too narrow, by our tests."], "structure": {"cell": {"a": 5.783, "c": 19.285}, "sites": [["Pt", "3a", 0, 0, 0], ["P", "3a", 0, 0, 0.2767], ["P", "3a", 0, 0, 0.3889], ["S", "9b", 0, 0.3185, 0.0812], ["S", "9b", -0.0016, 0.6808, 0.9187]], "relaxed_in": "r²SCAN+rVV10", "starting_structure": "a guess, made by putting other elements into another crystal's structure, and relaxing or resizing it with learned potentials"}, "values": {"mean_charges_e": {"Pt": 0.53, "P": 1.24, "S": -0.5}, "mean_basin_volumes_Å3": {"Pt": 16.2, "P": 11.1, "S": 24.6}}, "ground_state": {"method": "r²SCAN+rVV10", "program": "our DFT code", "energy_above_hull_meV_per_atom": 8, "magnetic_order": "none"}, "notes_on_the_results": {"notes": ["The remaining notes are on the crystal's structure and ground state.", "An estimate puts this formula's other structure higher. It rests on a stored DFT result in our DFT code's r²SCAN, shifted by a fit to the scale of our DFT code's r²SCAN+rVV10. Only the shift depends on a structure that a learned potential relaxed."]}, "run_times": {"this_property": ["Our DFT code, r²SCAN+rVV10 single point with Bader charges (9 atoms, 245 k-points): 22 s on 4 vCPUs (AMD EPYC)."]}}